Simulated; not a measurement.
{"series": "Wet etching by H₃O⁺ (hydrolysis), with 3 further water molecules: SiF₃ bound to another Si through O", "what_changes": "the group that leaves", "about": "These values are gathered from the members' own records, and the series may have further members that aren't given here. A pair of members is compared in the methods that have both. The methods disagree on it if two put it in opposite orders, each by more than any stated margin, and it's otherwise too close to tell if one is within that margin. Signs are counted likewise. A percentage is null where the mean size is within the margin. Agreement between methods doesn't show that they're right.", "quantities": [{"quantity": "the free-energy barrier at 25 °C, in kJ/mol, as the largest rise from the separate reactants, their complex or an intermediate", "methods_and_checks": ["Each cluster is a free molecule, whose name gives the bond that breaks after a dash, or as atoms 1 and 2 of its SMILES, and one step's rate isn't a film's etch rate. The functionals' values are def2-TZVPD single points by PySCF 2.15.1, in SMD water unless another continuum is named, on B3LYP-D4's structures, which a learned potential proposed, and with B3LYP-D4's vibrations. Any CCSD(T) is Psi4 1.11's DLPNO, with MP2's correction to the basis limit and ωB97M-V's solvation. The separate reactants are the cluster alone, and the etchant with its waters, each at 1 mol/L but for water, which is pure. Every method's barrier is along the path whose top is the lowest found by ωB97M-V, though it may start from a minimum beside that path, and every method's highest free energy is on that same path, which needn't be the lowest by the other methods. These calculations missed their check against measurements. ωB97M-V's barriers are 13 kJ/mol (17%) off on average for molecules in water, and order 49 of 53 clearly different pairs rightly, but its differences are about as far off as the measured ones are large. Against films' etch rates it's 27 kJ/mol (30%) off for Si, Ge and their compounds, and 44 (54%) too low for metals' oxides. It orders only 24 of 35 clear pairs of films rightly, and wrongly makes nitride faster than silica in dilute HF, and Ge slower than Si in H₂O₂.", {"for": ["SiF₃–OSiH₃", "SiF₃–OSi(OH)₃", "SiF₃–OSi(OSiH₃)₃", "SiF₃–OSi(OH)₂F", "SiF₃–OSi(OH)F₂", "SiF₃–OSiF₃"], "about": "H₃O⁺ has to stay beside the bond, and one of its own few waters attacks, so its barrier is probably higher than in a bath. "}, "Water's own path also runs in such a bath, so a barrier above water's doesn't mean that this etchant slows the step."], "members": [{"member": "SiF₃–OSiH₃", "note": "Associative.", "PBE0-D3(BJ)": 65.9, "r²SCAN-D4": 60.6, "LC-ωPBE-D3(BJ)": 69.6, "CCSD(T)": 80.5, "ωB97M-V in C-PCM": 93.6}, {"member": "SiF₃–OSi(CH₃)₃", "note": "Associative. Its record lists a doubt.", "ωB97M-V": 75.6, "PBE0-D3(BJ)": 75.1, "r²SCAN-D4": 70.5, "LC-ωPBE-D3(BJ)": 77.1, "ωB97M-V in C-PCM": 92.3}, {"member": "SiF₃–OSi(NH₂)₃", "note": "Associative.", "ωB97M-V": 28.7, "PBE0-D3(BJ)": 34.5, "r²SCAN-D4": 31.8, "LC-ωPBE-D3(BJ)": 35.2, "ωB97M-V in C-PCM": 27.2}, {"member": "SiF₃–OSi(OH)₃", "note": "Associative.", "PBE0-D3(BJ)": 68.4, "r²SCAN-D4": 63.3, "LC-ωPBE-D3(BJ)": 72.7, "CCSD(T)": 83.1, "ωB97M-V in C-PCM": 83.0}, {"member": "SiF₃–OSi(OSiH₃)₃", "note": "Associative.", "PBE0-D3(BJ)": 67.9, "r²SCAN-D4": 63.7, "ωB97M-V in C-PCM": 88.8}, {"member": "SiF₃–OSi(OH)₂F", "note": "Associative.", "PBE0-D3(BJ)": 68.0, "r²SCAN-D4": 62.3, "LC-ωPBE-D3(BJ)": 72.4}, {"member": "SiF₃–OSi(OH)F₂", "note": "Associative.", "PBE0-D3(BJ)": 70.6, "r²SCAN-D4": 60.7, "LC-ωPBE-D3(BJ)": 69.0, "ωB97M-V in C-PCM": 99.6}, {"member": "SiF₃–OSiF₃", "note": "Associative. Its record lists a doubt.", "PBE0-D3(BJ)": 65.6, "r²SCAN-D4": 58.0, "LC-ωPBE-D3(BJ)": 68.7, "ωB97M-V in C-PCM": 89.1}]}, {"quantity": "the path's highest free energy above the separate reactants at 25 °C, in kJ/mol", "methods_and_checks": ["Each cluster is a free molecule, whose name gives the bond that breaks after a dash, or as atoms 1 and 2 of its SMILES, and one step's rate isn't a film's etch rate. The functionals' values are def2-TZVPD single points by PySCF 2.15.1, in SMD water unless another continuum is named, on B3LYP-D4's structures, which a learned potential proposed, and with B3LYP-D4's vibrations. Any CCSD(T) is Psi4 1.11's DLPNO, with MP2's correction to the basis limit and ωB97M-V's solvation. The separate reactants are the cluster alone, and the etchant with its waters, each at 1 mol/L but for water, which is pure. Every method's barrier is along the path whose top is the lowest found by ωB97M-V, though it may start from a minimum beside that path, and every method's highest free energy is on that same path, which needn't be the lowest by the other methods. These calculations missed their check against measurements. ωB97M-V's barriers are 13 kJ/mol (17%) off on average for molecules in water, and order 49 of 53 clearly different pairs rightly, but its differences are about as far off as the measured ones are large. Against films' etch rates it's 27 kJ/mol (30%) off for Si, Ge and their compounds, and 44 (54%) too low for metals' oxides. It orders only 24 of 35 clear pairs of films rightly, and wrongly makes nitride faster than silica in dilute HF, and Ge slower than Si in H₂O₂.", {"for": ["SiF₃–OSiH₃", "SiF₃–OSi(OH)₃", "SiF₃–OSi(OSiH₃)₃", "SiF₃–OSi(OH)₂F", "SiF₃–OSi(OH)F₂", "SiF₃–OSiF₃"], "about": "H₃O⁺ has to stay beside the bond, and one of its own few waters attacks, so its barrier is probably higher than in a bath. "}, "Water's own path also runs in such a bath, so a barrier above water's doesn't mean that this etchant slows the step."], "members": [{"member": "SiF₃–OSiH₃", "PBE0-D3(BJ)": 65.9, "r²SCAN-D4": 60.6, "LC-ωPBE-D3(BJ)": 69.6, "CCSD(T)": 80.5, "ωB97M-V in C-PCM": 93.6}, {"member": "SiF₃–OSi(CH₃)₃", "ωB97M-V": 75.6, "PBE0-D3(BJ)": 75.1, "r²SCAN-D4": 70.5, "LC-ωPBE-D3(BJ)": 77.1, "ωB97M-V in C-PCM": 92.3}, {"member": "SiF₃–OSi(NH₂)₃", "ωB97M-V": 4.7, "PBE0-D3(BJ)": 4.9, "r²SCAN-D4": 0.7, "LC-ωPBE-D3(BJ)": 4.5, "ωB97M-V in C-PCM": 6.0}, {"member": "SiF₃–OSi(OH)₃", "PBE0-D3(BJ)": 68.4, "r²SCAN-D4": 63.3, "LC-ωPBE-D3(BJ)": 72.7, "CCSD(T)": 83.1, "ωB97M-V in C-PCM": 83.0}, {"member": "SiF₃–OSi(OSiH₃)₃", "PBE0-D3(BJ)": 67.9, "r²SCAN-D4": 63.7, "ωB97M-V in C-PCM": 88.8}, {"member": "SiF₃–OSi(OH)₂F", "PBE0-D3(BJ)": 68.0, "r²SCAN-D4": 62.3, "LC-ωPBE-D3(BJ)": 72.4}, {"member": "SiF₃–OSi(OH)F₂", "PBE0-D3(BJ)": 70.6, "r²SCAN-D4": 60.7, "LC-ωPBE-D3(BJ)": 69.0, "ωB97M-V in C-PCM": 99.6}, {"member": "SiF₃–OSiF₃", "PBE0-D3(BJ)": 65.6, "r²SCAN-D4": 58.0, "LC-ωPBE-D3(BJ)": 68.7, "ωB97M-V in C-PCM": 89.1}]}]}